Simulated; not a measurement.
{"formula": "K2IrH2F8", "space_group": "P2_1/c", "property": "magnetic ordering temperature, exchange couplings and magnons", "method": {"name": "r²SCAN fit to collinear orders' energies, with a classical Monte Carlo", "program": "The DFT code and UppASD 6.0.2", "known_error": "On insulators in our tests, it came within a quarter of the measured ordering temperature for 8 of 17, and was mostly too high."}, "notes": ["These values belong to the calculated collinear order, which may well not be the real one, and another order would have others.", "The couplings are from the energies of collinear orders, with the relaxed crystal held. 15 runs were made, in cells of up to 52 atoms. The k-meshes have 24 to 54 points.", "The Curie–Weiss temperature is much rougher than an ordering temperature, and can have the wrong sign where couplings compete.", "A coupling's neighbours are the number of such pairs that an atom of its first site has, on average.", "With the same couplings, quantum spins S would have mean-field and Curie–Weiss temperatures (S + 1)/S times as large as these classical ones.", "The values leave out spin–orbit coupling.", "The remaining notes are on the crystal's structure and ground state.", "With spin–orbit coupling a gap in r²SCAN is usually too narrow, so it needn't be nearer the real one than the gap without.", "The magnetic orders were compared without spin–orbit coupling, which is strong on Ir, and can change which is lowest.", "r²SCAN can choose the wrong magnetic order, or give one to a crystal that really has none."], "caution": "The crystal's structure or ground state is in some doubt; see the notes after the results.", "values": {"curie_temperature_K": 0.36, "mean_field_temperature_K": 0.52, "curie_weiss_temperature_K": 0.52, "model_keeps_the_order": true, "magnon_bandwidth_meV": 0.51, "spin_wave_stiffness_meV_Å2": 1.4, "exchange_stiffness_pJ_per_m": 0.0, "mean_spins_with_what_they_induce_μB": {"Ir": 1.0}, "chief_couplings": [{"pair": "Ir–Ir", "distance_Å": 5.32, "neighbours": 2, "J_meV": 0.04}, {"pair": "Ir–Ir", "distance_Å": 5.89, "neighbours": 4, "J_meV": 0.01}, {"pair": "Ir–Ir", "distance_Å": 7.83, "neighbours": 4, "J_meV": 0.0}, {"pair": "Ir–Ir", "distance_Å": 8.59, "neighbours": 2, "J_meV": 0.0}]}, "structure": {"cell": {"a": 5.325, "b": 8.054, "c": 8.59, "beta": 92.15}, "sites": [["K", "4e", 0.4241, 0.1852, 0.7081], ["Ir", "2a", 0, 0, 0], ["H", "4e", 0.1402, 0.6649, 0.0547], ["F", "4e", 0.0924, 0.2365, 0.9623], ["F", "4e", 0.1792, 0.005, 0.1989], ["F", "4e", 0.2991, 0.5679, 0.3997], ["F", "4e", 0.3035, 0.6116, 0.0628]], "relaxed_in": "r²SCAN", "starting_structure": "a guess, made by putting other elements into another crystal's structure, and relaxing or resizing it with learned potentials"}, "ground_state": {"method": "r²SCAN", "program": "dft", "energy_above_hull_meV_per_atom": 0, "magnetic_order": "ferromagnetic", "kind_of_order_is_decided_in_this_method": false}, "notes_on_the_results": {"notes": ["They are fitted to E = −Σ J e·e over pairs of unit vectors, so a positive J favours parallel spins. There are 5 couplings, out to 8.6 Å, which take in those of longer bonds. Of the couplings, 1 is too small to tell from none, and taken as none. The fit has no separate term for one bond within that reach, at 8.05 Å, so its coupling is either missing or taken in by others. The fit misses the energies by 0.00 meV per spin, where those energies span 0.13 meV per spin.", "All of one atom's couplings add up to: Ir +0.14 meV.", "In the model this order is stable against every small turn, so no spiral, canting or other order lies lower.", "The magnons are from linear spin-wave theory without anisotropy. Their stiffness is the geometric mean of three principal values that run from 1.00 to 2.3 meV Å².", "The remaining notes are on the crystal's structure and ground state.", "The magnetic order is undecided, since the lowest states are too close to rank with confidence.", "Without a U, the gap in r²SCAN of a compound with moments on an open d shell can be several times too narrow."]}, "run_times": {"this_property": ["r²SCAN single point, 15 runs (spin-polarised): from 16 s (52 atoms, 3×3×3 k-mesh) to 59 s (52 atoms, 36 k-points) on 16 vCPUs, summing to 8.5 min.", "UppASD, classical Heisenberg Monte Carlo temperature scan with the model's ground state and spin waves (2 spins and 12 couplings per cell, supercells of some thousands of spins): 29 s on 16 vCPUs (AMD EPYC).", "Together these used 2.4 vCPU-hours."]}}